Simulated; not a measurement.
{"subject": "Diffusion of the Co vacancy along the coincidence interface of B20 CoSi(001) with Ti-terminated TiN(111)", "series": ["Vacancies, alone or with a guest, diffusing along the coincidence interface of B20 CoSi(001) with Ti-terminated TiN(111), in which the moving element changes", "Diffusion of the Co vacancy along interfaces of CoSi (B20), in which the liner or cap changes"], "method": "Plane-wave PAW r²SCAN, at a cutoff of 510 eV, with no spin–orbit coupling, zero-point energy, tunnelling or entropy. The periodic cell has 249 sites and one defect, 8.8 Å from its images. Its size is fixed, as are the atoms at its second interface, 13.7 Å away through the CoSi and 9.4 Å on the other side. The perfect crystal's cell has 128 sites, and meshes that are about as dense. A learned potential proposed the defect's forms and the hops between them, some of several atoms at once, from 4.5 Å into the CoSi, where heights are negative, to 1.0 Å beyond the interface. An optimiser of ours then relaxed on r²SCAN's forces the forms that might be lowest, and the forms and saddles of the lowest routes, aiming at 0.03 eV/Å, on 3 k-points and with a Gaussian smearing of 0.25 eV. Those runs had no spin. Each relaxed hop was traced from end to end, in steps that move no atom by more than about 1 Å, so a short one may have no points but its ends and its top. No frequencies were calculated. Each energy is a single point on 22 k-points, with a search for lower electronic states, extrapolated from a smearing of 0.15 eV. There the program solves a few k-points and interpolates to the rest, and the search's trials take a coarser mesh. The other methods are such single points on r²SCAN's deciding structures, on 22 k-points, scaled to their own volume of CoSi: PBEsol (480 eV, lengths × 1.0007) and RPBE (480 eV, lengths × 1.0174). Lengths, charges and moments are r²SCAN's. A route is a chain of hops that carries the defect on without end, at least partly along the named direction, and its migration barrier is its highest point over that defect's lowest form. Either element could hop into the vacancy, making antisites near it (up to three in the search's starts), so the defect is any such group that lacks one Co atom, and it travels whole. Routes that need a second vacancy are left out. The clean interface has the crystal's composition, and a strongly bound defect may mean that a real one doesn't. Each migration barrier counts from the lowest state in its own cell, so where the interface binds the mover it can have a higher one than the crystal and still carry more.", "known_errors": "In random cases without a gap, a second search, twice as hard and on another potential, changed the easiest direction's value by 0.03 eV on average (2% of the mean value), and by over 0.1 eV in 4 of 32, and the other direction's by 0.02 eV on average (1% of the mean value), and by over 0.1 eV in 3 of 32. In tests, mostly of metals' grain boundaries, a new search in a cell of about twice the area changed the easiest direction's value by 0.15 eV on average (8% of the mean value), and by over 0.1 eV in 7 of 12, and the other direction's by 0.13 eV on average (6% of the mean value), and by over 0.1 eV in 3 of 11. One ordered boundary or interface at 0 K isn't a real one, which is more disordered and has many routes. ", "lab_check": "This sort missed its lab check, of activation energies along wires' interfaces. Differences between liners or caps were off by 0.39 eV, or 128% of their measured size. Real liners and caps are often amorphous, and ours are crystals.", "clean_interface": {"method": "r²SCAN", "surface_cells_of_wire_and_partner": [6, 15], "angle_between_their_shortest_lattice_vectors_deg": 0.0, "wire_strain_percent": 0, "partner_principal_strains_percent": [1.5, -2.4], "wire_thickness_A": 13.7, "partner_thickness_A": 9.4, "wire_atoms_in_a_full_layer": 24, "wire_atoms_added_at_the_interface": 0, "wires_outer_layers": [{"atoms": 24, "spacing_from_the_partners_first_layer_A": 2.4}], "pairs_across_the_interface": {"Co-N": {"shortest_A": 3.25}, "Co-Ti": {"shortest_A": 2.31, "within_3.43_A": {"pairs_per_nm2": 25.2, "mean_A": 2.88}}, "Si-N": {"shortest_A": 3.25}, "Si-Ti": {"shortest_A": 2.39, "within_3.25_A": {"pairs_per_nm2": 22.6, "mean_A": 2.79}}}, "work_of_separation_J_m2": 3.92, "work_of_parting_one_layer_within_the_wire_J_m2": 3.14, "doubts": ["Some of these results are doubtful; see the notes after them."], "found_by": "learned potentials' searches over translations and the number of the wire's formula units, with the lowest forms relaxed in r²SCAN. The orientation and termination were chosen, and the interface was kept sharp.", "notes_on_the_results": {"doubts": ["It has an electronic state 0.20 eV a cell below the one in which it was relaxed."]}}, "doubts": ["Some of these results are doubtful; see the notes after them."], "in_the_perfect_crystal": [{"defect": "the Co vacancy", "searched": {"PET-OMAT": {"starts": 277, "forms": 119, "paths": 27}, "r²SCAN": {"forms": 8, "paths": 1}}, "forms": [{"form": "A", "emptiest_Co_site_before_it_was_emptied": {"neighbours_A": {"Si": [2.29, 2.31, 2.31, 2.31, 2.4, 2.4, 2.4], "Co": [2.7, 2.7, 2.7, 2.7, 2.7, 2.7]}, "next_atom_beyond_those_A": 3.59, "Voronoi_volume_A3": 10.5}, "nearest_atom_to_that_site_now_A": 2.19, "over_the_lowest_form_eV": {"r²SCAN": 0.0}}, {"form": "B", "antisites": ["Co on Si, 2.4 Å from the empty site", "Si on Co, 2.7 Å from the empty site"], "element_of_the_empty_site": "Co", "emptiest_Co_site_before_it_was_emptied": {"neighbours_A": {"Si": [2.29, 2.31, 2.31, 2.31, 2.4, 2.4, 2.4], "Co": [2.7, 2.7, 2.7, 2.7, 2.7, 2.7]}, "next_atom_beyond_those_A": 3.59, "Voronoi_volume_A3": 10.5}, "nearest_atom_to_that_site_now_A": 2.13, "over_the_lowest_form_eV": {"r²SCAN": 3.42}}, {"form": "C", "antisites": ["Co on Si, 2.4 Å from the empty site", "Si on Co, 2.7 Å from the empty site"], "element_of_the_empty_site": "Co", "emptiest_Co_site_before_it_was_emptied": {"neighbours_A": {"Si": [2.29, 2.31, 2.31, 2.31, 2.4, 2.4, 2.4], "Co": [2.7, 2.7, 2.7, 2.7, 2.7, 2.7]}, "next_atom_beyond_those_A": 3.59, "Voronoi_volume_A3": 10.5}, "nearest_atom_to_that_site_now_A": 2.03, "over_the_lowest_form_eV": {"r²SCAN": 3.43}}, {"form": "D", "antisites": ["Si on Co, 4.5 Å from the empty site"], "element_of_the_empty_site": "Si", "emptiest_Si_site_before_it_was_emptied": {"neighbours_A": {"Co": [2.29, 2.31, 2.31, 2.31, 2.4, 2.4, 2.4], "Si": [2.71, 2.71, 2.71, 2.71, 2.71, 2.71]}, "next_atom_beyond_those_A": 3.59, "Voronoi_volume_A3": 10.6}, "nearest_atom_to_that_site_now_A": 2.33, "over_the_lowest_form_eV": {"r²SCAN": 3.54}}, {"form": "E", "antisites": ["Si on Co, 4.2 Å from the empty site"], "element_of_the_empty_site": "Si", "emptiest_Si_site_before_it_was_emptied": {"neighbours_A": {"Co": [2.29, 2.31, 2.31, 2.31, 2.4, 2.4, 2.4], "Si": [2.71, 2.71, 2.71, 2.71, 2.71, 2.71]}, "next_atom_beyond_those_A": 3.59, "Voronoi_volume_A3": 10.6}, "nearest_atom_to_that_site_now_A": 2.35, "over_the_lowest_form_eV": {"r²SCAN": 3.59}}, {"form": "F", "antisites": ["Co on Si, 2.4 Å from the empty site", "Si on Co, 3.9 Å from the empty site"], "element_of_the_empty_site": "Co", "emptiest_Co_site_before_it_was_emptied": {"neighbours_A": {"Si": [2.29, 2.31, 2.31, 2.31, 2.4, 2.4, 2.4], "Co": [2.7, 2.7, 2.7, 2.7, 2.7, 2.7]}, "next_atom_beyond_those_A": 3.59, "Voronoi_volume_A3": 10.5}, "nearest_atom_to_that_site_now_A": 2.14, "over_the_lowest_form_eV": {"r²SCAN": 3.67}}], "main_hops": [{"hop": 1, "between_forms": ["A", "A"], "atoms_that_move_A": [["Co", 2.61]], "Co_at_the_top": {"neighbours_A": {"Si": [2.07, 2.24, 2.27, 2.29, 2.38], "Co": [2.38]}, "next_atom_beyond_those_A": 2.94, "Voronoi_volume_A3": 12.6, "Bader_charge_e": -0.63, "moment_muB": 0.81}, "top_over_its_two_ends_eV": {"r²SCAN": [3.4, 3.4]}, "top_over_the_lowest_form_eV": {"r²SCAN": 3.4}}], "lowest_route_in_any_direction": {"hops_in_a_repeat": 2, "repeat_A": 4.38, "highest_hop": 1, "migration_barrier_eV": {"r²SCAN": 3.4, "PBEsol": 3.3, "RPBE": 3.02}}}], "at_the_interface": [{"defect": "the Co vacancy", "searched": {"PET-OMAT": {"starts": 807, "forms": 280, "paths": 463}, "r²SCAN": {"forms": 17, "paths": 15, "further_tops_looked_at": 9}}, "forms": [{"form": "A", "emptiest_Co_site_before_it_was_emptied": {"height_A": -4.11, "neighbours_A": {"Si": [2.27, 2.28, 2.29, 2.31, 2.36, 2.4, 2.9], "Co": [2.68, 2.69, 2.69, 2.69, 2.69, 2.71]}, "next_atom_beyond_those_A": 3.46, "Voronoi_volume_A3": 10.8}, "nearest_atom_to_that_site_now_A": 2.17, "over_the_lowest_form_eV": {"r²SCAN": 0.0}}, {"form": "B", "emptiest_Co_site_before_it_was_emptied": {"height_A": -4.14, "neighbours_A": {"Si": [2.27, 2.28, 2.34, 2.34, 2.42, 2.42, 2.44], "Co": [2.61, 2.67, 2.68, 2.68, 2.7, 2.72]}, "next_atom_beyond_those_A": 3.36, "Voronoi_volume_A3": 10.5}, "nearest_atom_to_that_site_now_A": 2.16, "over_the_lowest_form_eV": {"r²SCAN": 0.04}}, {"form": "C", "emptiest_Co_site_before_it_was_emptied": {"height_A": -4.01, "neighbours_A": {"Si": [2.29, 2.3, 2.32, 2.34, 2.41, 2.46, 2.59], "Co": [2.64, 2.66, 2.68, 2.7, 2.71, 2.73]}, "next_atom_beyond_those_A": 3.48, "Voronoi_volume_A3": 10.8}, "nearest_atom_to_that_site_now_A": 2.18, "over_the_lowest_form_eV": {"r²SCAN": 0.1}}, {"form": "D", "emptiest_Co_site_before_it_was_emptied": {"height_A": -4.0, "neighbours_A": {"Si": [2.28, 2.29, 2.3, 2.32, 2.38, 2.4, 2.82], "Co": [2.69, 2.69, 2.7, 2.72, 2.72, 2.79]}, "next_atom_beyond_those_A": 3.58, "Voronoi_volume_A3": 10.9}, "nearest_atom_to_that_site_now_A": 2.18, "over_the_lowest_form_eV": {"r²SCAN": 0.12}}, {"form": "E", "emptiest_Co_site_before_it_was_emptied": {"height_A": -4.04, "neighbours_A": {"Si": [2.27, 2.31, 2.32, 2.32, 2.38, 2.41, 2.66], "Co": [2.64, 2.67, 2.7, 2.71, 2.71, 2.72]}, "next_atom_beyond_those_A": 3.55, "Voronoi_volume_A3": 10.7}, "nearest_atom_to_that_site_now_A": 2.16, "over_the_lowest_form_eV": {"r²SCAN": 0.12}}, {"form": "F", "emptiest_Co_site_before_it_was_emptied": {"height_A": -2.06, "neighbours_A": {"Si": [2.23, 2.23, 2.24, 2.25, 2.31, 2.39], "Co": [2.61, 2.61, 2.61, 2.66, 2.68]}, "next_atom_beyond_those_A": 2.98, "Voronoi_volume_A3": 10.6}, "nearest_atom_to_that_site_now_A": 2.09, "over_the_lowest_form_eV": {"r²SCAN": 0.18}}, {"form": "G", "emptiest_Co_site_before_it_was_emptied": {"height_A": -1.04, "neighbours_A": {"Si": [2.24, 2.3, 2.32, 2.37, 2.44], "Ti": [2.35], "Co": [2.61, 2.64, 2.67]}, "next_atom_beyond_those_A": 2.87, "Voronoi_volume_A3": 11.6}, "nearest_atom_to_that_site_now_A": 2.01, "over_the_lowest_form_eV": {"r²SCAN": 0.22}}, {"form": "H", "emptiest_Co_site_before_it_was_emptied": {"height_A": -1.05, "neighbours_A": {"Si": [2.26, 2.27, 2.32, 2.32, 2.35], "Ti": [2.37, 2.79], "Co": [2.63, 2.63, 2.76]}, "next_atom_beyond_those_A": 3.15, "Voronoi_volume_A3": 11.5}, "nearest_atom_to_that_site_now_A": 2.05, "over_the_lowest_form_eV": {"r²SCAN": 0.33}}, {"form": "I", "emptiest_Co_site_before_it_was_emptied": {"height_A": -3.21, "neighbours_A": {"Si": [2.26, 2.27, 2.3, 2.39, 2.39, 2.43, 2.44], "Co": [2.64, 2.64, 2.66, 2.66, 2.69, 2.72]}, "next_atom_beyond_those_A": 3.5, "Voronoi_volume_A3": 10.4}, "nearest_atom_to_that_site_now_A": 2.13, "over_the_lowest_form_eV": {"r²SCAN": 0.42}}, {"form": "J", "emptiest_Co_site_before_it_was_emptied": {"height_A": -3.04, "neighbours_A": {"Si": [2.29, 2.3, 2.34, 2.41, 2.43, 2.44, 2.45], "Co": [2.64, 2.68, 2.7, 2.72, 2.73, 2.77]}, "next_atom_beyond_those_A": 3.61, "Voronoi_volume_A3": 10.8}, "nearest_atom_to_that_site_now_A": 2.21, "over_the_lowest_form_eV": {"r²SCAN": 0.59}}, {"form": "K", "emptiest_Co_site_before_it_was_emptied": {"height_A": -3.09, "neighbours_A": {"Si": [2.26, 2.28, 2.3, 2.44, 2.45, 2.45, 2.48], "Co": [2.62, 2.69, 2.69, 2.7, 2.75, 2.76]}, "next_atom_beyond_those_A": 3.57, "Voronoi_volume_A3": 10.8}, "nearest_atom_to_that_site_now_A": 2.17, "over_the_lowest_form_eV": {"r²SCAN": 0.66}}, {"form": "L", "antisites": ["Si on Co, 2.2 Å from the empty site"], "element_of_the_empty_site": "Si", "emptiest_Si_site_before_it_was_emptied": {"height_A": -1.78, "neighbours_A": {"Co": [2.24, 2.31, 2.33, 2.33, 2.39, 2.46], "Si": [2.56, 2.58, 2.74, 2.77, 2.78], "Ti": [2.77]}, "next_atom_beyond_those_A": 3.61, "Voronoi_volume_A3": 11.3}, "nearest_atom_to_that_site_now_A": 1.67, "over_the_lowest_form_eV": {"r²SCAN": 0.68}}], "main_hops": [{"hop": 1, "between_forms": ["I", "E"], "atoms_that_move_A": [["Co", 2.58]], "Co_at_the_top": {"height_A": -3.08, "neighbours_A": {"Si": [2.16, 2.17, 2.19]}, "next_atom_beyond_those_A": 2.57, "Voronoi_volume_A3": 13.4, "Bader_charge_e": -0.43, "moment_muB": -1.08}, "top_over_its_two_ends_eV": {"r²SCAN": [2.15, 2.44]}, "top_over_the_lowest_form_eV": {"r²SCAN": 2.56}}, {"hop": 2, "between_forms": ["A", "K"], "atoms_that_move_A": [["Co", 2.62]], "Co_at_the_top": {"height_A": -3.01, "neighbours_A": {"Si": [2.15, 2.17, 2.18]}, "next_atom_beyond_those_A": 2.5, "Voronoi_volume_A3": 13.6, "Bader_charge_e": -0.51, "moment_muB": -1.05}, "top_over_its_two_ends_eV": {"r²SCAN": [2.6, 1.94]}, "top_over_the_lowest_form_eV": {"r²SCAN": 2.6}}, {"hop": 3, "between_forms": ["J", "D"], "atoms_that_move_A": [["Co", 2.69]], "Co_at_the_top": {"height_A": -3.07, "neighbours_A": {"Si": [2.15, 2.16, 2.16]}, "next_atom_beyond_those_A": 2.65, "Voronoi_volume_A3": 13.9, "Bader_charge_e": -0.47, "moment_muB": -1.04}, "top_over_its_two_ends_eV": {"r²SCAN": [2.17, 2.64]}, "top_over_the_lowest_form_eV": {"r²SCAN": 2.76}}, {"hop": 4, "between_forms": ["I", "L"], "atoms_that_move_A": [["Co", 2.45], ["Si", 1.63]], "Co_at_the_top": {"height_A": -2.08, "neighbours_A": {"Si": [2.13, 2.15, 2.23, 2.44], "Co": [2.51]}, "next_atom_beyond_those_A": 2.79, "Voronoi_volume_A3": 13.1, "Bader_charge_e": -0.64, "moment_muB": -0.94}, "top_over_its_two_ends_eV": {"r²SCAN": [2.36, 2.09]}, "top_over_the_lowest_form_eV": {"r²SCAN": 2.77}}], "lowest_route_along_[100]": {"hops_in_a_repeat": 15, "repeat_A": {"[100]": 4.38, "[010]": 13.15}, "highest_hop": 4, "migration_barrier_eV": {"r²SCAN": 2.77, "PBEsol": 2.83, "RPBE": 2.49}}, "lowest_route_along_[010]": {"hops_in_a_repeat": 15, "repeat_A": {"[100]": 4.38, "[010]": 13.15}, "highest_hop": 4, "migration_barrier_eV": {"r²SCAN": 2.77, "PBEsol": 2.83, "RPBE": 2.49}}}], "result": {"in the perfect crystal": {"migration_barrier_eV": {"r²SCAN": 3.4, "PBEsol": 3.3, "RPBE": 3.02}}, "along [100]": {"migration_barrier_eV": {"r²SCAN": 2.77, "PBEsol": 2.83, "RPBE": 2.49}}, "along [010]": {"migration_barrier_eV": {"r²SCAN": 2.77, "PBEsol": 2.83, "RPBE": 2.49}}, "segregation_energy_eV_negative_if_bound": {"r²SCAN": -0.26, "PBEsol": -0.22, "RPBE": -0.21}, "easiest_top_over_the_lowest_state_in_the_perfect_crystal_eV": {"r²SCAN": 2.51, "PBEsol": 2.61, "RPBE": 2.28}, "easiest_direction_less_the_perfect_crystal_eV": {"r²SCAN": -0.62, "PBEsol": -0.47, "RPBE": -0.53}, "agreement": "The methods agree on the sign. In r²SCAN, PBEsol and RPBE the migration barrier is lower along the interface. They span 0.15 eV, or 24% of the largest.", "with_the_segregation_energy_counted": {"about": "That difference plus the segregation energy is the change in the activation energy of the flux that this defect carries, while it's dilute and in equilibrium with the perfect crystal. A strongly bound one soon fills its sites, and then gains less. Another defect may carry more.", "easiest_direction_less_the_perfect_crystal_eV": {"r²SCAN": -0.89, "PBEsol": -0.7, "RPBE": -0.73}, "agreement": "The methods agree on the sign. In r²SCAN, PBEsol and RPBE that flux has a lower activation energy along the interface. They span 0.19 eV, or 21% of the largest."}, "log10_rates": {"about": "The common logarithm of (kT/h) exp(−E/kT), per second, with that migration barrier as E. The prefactor is assumed, and entropies and correlation are left out, so it may be off by a few powers of ten. It's for a defect that is already there.", "at_100_C": {"easiest direction": {"r²SCAN": -24.5, "PBEsol": -25.3, "RPBE": -20.7, "spread": 4.6}, "perfect crystal": {"r²SCAN": -33.0, "PBEsol": -31.7, "RPBE": -27.9, "spread": 5.1}}, "at_400_C": {"easiest direction": {"r²SCAN": -7.6, "PBEsol": -8.0, "RPBE": -5.5, "spread": 2.5}, "perfect crystal": {"r²SCAN": -12.3, "PBEsol": -11.6, "RPBE": -9.5, "spread": 2.8}}}}, "structures": {"of": "the Co vacancy, at the interface, relaxed in r²SCAN", "cell_A": [[8.7644, 0.0, 0.0], [-4.3822, 13.1466, 0.0], [-0.7296, 0.1152, 23.0593]], "interface_at_z_A": 11.53, "symbols": "Si Si Si Si Si Si Si Si Si Si Si Si N N N N N N N N N N N N N N N Ti Ti Ti Ti Ti Ti Ti Ti Ti Ti Ti Ti Ti Ti Ti Co Co Co Co Co Co Co Co Co Co Co Co Si Si Si Si Si Si Si Si Si Si Si Si Si Si Si Si Si Si Si Si Si Si Si Si Si Si Si Si Si Si Si Si Si Si Si Si Si Si Si Si Si Si Si Si Si Si Si Si Si Si Si Si Si Si Si Si Si Si Si Si Ti Ti Ti Ti Ti Ti Ti Ti Ti Ti Ti Ti Ti Ti Ti N N N N N N N N N N N N N N N Ti Ti Ti Ti Ti Ti Ti Ti Ti Ti Ti Ti Ti Ti Ti N N N N N N N N N N N N N N N Ti Ti Ti Ti Ti Ti Ti Ti Ti Ti Ti Ti Ti Ti Ti Co Co Co Co Co Co Co Co Co Co Co Co Co Co Co Co Co Co Co Co Co Co Co Co Co Co Co Co Co Co Co Co Co Co Co Co Co Co Co Co Co Co Co Co Co Co Co Co Co Co Co Co Co Co Co Co Co Co Co", "lowest_form_A": [[2.47, 10.73, 22.03], [6.92, 1.78, 21.87], [-1.69, 6.35, 21.82], [-1.67, 10.73, 22.0], [2.73, 1.84, 21.8], [2.69, 6.47, 21.8], [-3.06, 12.84, 22.18], [1.31, 4.17, 22.2], [1.33, 8.51, 22.61], [1.31, 12.81, 22.71], [5.69, 4.06, 22.4], [-3.04, 8.52, 22.39], [-1.47, 6.17, 18.58], [-0.01, 8.82, 18.67], [0.01, 3.61, 18.57], [1.44, 6.21, 18.6], [2.9, 8.77, 18.66], [1.45, 1.0, 18.62], [2.92, 3.53, 18.58], [4.36, 6.16, 18.62], [-2.94, 8.82, 18.68], [-1.48, 11.44, 18.7], [4.38, 0.95, 18.68], [5.82, 3.57, 18.63], [1.46, 11.47, 18.73], [7.29, 0.95, 18.64], [-4.36, 11.51, 18.67], [5.84, 5.3, 19.82], [-1.47, 7.9, 19.74], [-1.44, 2.77, 19.66], [-0.02, 5.35, 19.8], [1.44, 7.9, 19.91], [0.0, 0.12, 19.78], [1.45, 2.79, 19.82], [2.9, 5.27, 19.65], [4.34, 7.86, 19.83], [-2.95, 10.54, 19.85], [2.88, 0.1, 19.75], [4.37, 2.69, 19.84], [-0.01, 10.6, 19.94], [1.47, 13.24, 19.92], [2.97, 10.55, 19.71], [3.41, 12.78, 21.88], [-0.92, 4.05, 21.73], [-0.78, 8.61, 21.86], [-0.72, 12.82, 21.89], [3.56, 4.15, 21.72], [3.52, 8.7, 21.86], [-3.93, 10.73, 22.68], [0.44, 1.92, 22.49], [0.45, 6.37, 22.61], [0.4, 10.7, 22.89], [4.8, 1.92, 22.72], [4.85, 6.37, 22.59], [4.26, 11.87, 1.02], [-0.13, 3.1, 0.88], [-0.16, 7.5, 0.95], [-0.19, 11.89, 1.06], [4.19, 3.13, 0.89], [4.25, 7.52, 0.94], [-3.18, 9.69, 1.78], [1.21, 0.92, 1.7], [1.22, 5.29, 1.67], [1.21, 9.67, 1.87], [5.58, 0.93, 1.78], [5.59, 5.3, 1.67], [3.41, 10.52, 3.21], [7.79, 1.76, 3.15], [-0.98, 6.11, 3.1], [-0.99, 10.51, 3.2], [3.38, 1.75, 3.12], [3.4, 6.12, 3.11], [-2.36, 12.7, 4.0], [2.02, 3.94, 3.9], [2.04, 8.3, 3.98], [2.03, 12.7, 4.01], [6.42, 3.93, 3.92], [-2.35, 8.31, 3.96], [4.23, 11.88, 5.39], [-0.13, 3.15, 5.35], [-0.16, 7.5, 5.34], [-0.17, 11.88, 5.39], [4.2, 3.11, 5.29], [4.23, 7.5, 5.33], [-3.17, 9.69, 6.2], [1.19, 0.93, 6.18], [1.14, 5.25, 6.16], [1.21, 9.7, 6.2], [5.59, 0.92, 6.16], [5.62, 5.28, 6.1], [3.41, 10.52, 7.62], [7.8, 1.73, 7.6], [-0.95, 6.08, 7.48], [-0.98, 10.51, 7.63], [3.38, 1.74, 7.52], [3.4, 6.13, 7.42], [-2.37, 12.68, 8.41], [1.9, 3.96, 8.21], [2.04, 8.31, 8.35], [2.06, 12.71, 8.42], [6.45, 3.94, 8.28], [-2.31, 8.28, 8.36], [4.24, 11.76, 10.15], [-0.14, 3.1, 10.22], [-0.13, 7.4, 9.95], [-0.14, 11.87, 9.96], [4.22, 3.12, 9.63], [4.24, 7.42, 9.74], [-3.15, 9.45, 10.55], [1.28, 0.94, 10.55], [1.23, 5.2, 10.34], [1.24, 9.58, 10.54], [5.48, 1.01, 10.48], [5.37, 5.21, 10.32], [-2.95, 10.66, 12.71], [2.91, 0.08, 12.52], [-1.51, 8.06, 12.52], [-0.01, 10.63, 12.54], [1.48, 13.16, 12.7], [-0.04, 5.38, 12.5], [1.45, 8.03, 12.62], [2.91, 10.57, 12.56], [-4.39, 13.14, 12.53], [1.41, 2.68, 12.59], [2.9, 5.33, 12.41], [4.36, 8.02, 12.45], [4.39, 2.68, 12.43], [5.89, 5.37, 12.65], [7.3, 2.65, 12.58], [-1.48, 9.76, 13.74], [-0.02, 12.36, 13.73], [-0.03, 7.11, 13.68], [1.45, 9.76, 13.78], [2.93, 12.31, 13.79], [1.44, 4.48, 13.65], [2.92, 7.1, 13.67], [4.36, 9.72, 13.76], [-2.93, 12.39, 13.77], [2.92, 1.83, 13.67], [4.38, 4.45, 13.62], [5.82, 7.15, 13.7], [5.83, 1.82, 13.72], [-1.45, 4.41, 13.68], [-0.02, 1.78, 13.74], [-2.94, 8.84, 14.94], [-1.44, 11.48, 14.96], [-1.47, 6.21, 14.9], [-0.02, 8.85, 14.94], [1.44, 11.45, 14.96], [-0.02, 3.6, 14.92], [1.46, 6.2, 14.86], [2.92, 8.83, 14.94], [4.36, 11.48, 14.99], [1.46, 0.95, 14.93], [2.93, 3.59, 14.85], [4.35, 6.21, 14.87], [4.36, 0.96, 14.94], [5.83, 3.56, 14.88], [7.31, 0.94, 14.96], [-1.48, 7.96, 16.18], [-0.01, 10.58, 16.23], [-0.01, 5.35, 16.14], [1.44, 7.97, 16.18], [2.91, 10.58, 16.21], [1.46, 2.71, 16.15], [2.91, 5.34, 16.12], [4.37, 7.96, 16.17], [-2.93, 10.59, 16.22], [-1.46, 13.22, 16.2], [4.37, 2.7, 16.15], [5.83, 5.34, 16.14], [1.44, 13.21, 16.21], [7.29, 2.7, 16.16], [-4.39, 13.22, 16.2], [5.82, 7.08, 17.42], [-1.47, 9.72, 17.48], [-1.48, 4.47, 17.4], [-0.0, 7.08, 17.41], [1.44, 9.72, 17.48], [0.01, 1.82, 17.4], [1.44, 4.44, 17.35], [2.9, 7.09, 17.42], [4.37, 9.71, 17.47], [-2.93, 12.33, 17.43], [2.92, 1.83, 17.42], [4.39, 4.44, 17.4], [0.0, 12.33, 17.51], [5.82, 1.82, 17.42], [2.9, 12.36, 17.47], [3.35, 9.65, 1.02], [7.76, 0.88, 0.95], [-1.03, 5.25, 0.85], [-1.06, 9.62, 0.98], [3.31, 0.84, 0.86], [3.33, 5.26, 0.81], [-2.31, 11.83, 1.88], [2.08, 3.05, 1.76], [2.09, 7.43, 1.82], [2.09, 11.83, 1.91], [6.48, 3.06, 1.79], [-2.3, 7.44, 1.81], [4.28, 12.77, 3.14], [-0.11, 3.99, 3.04], [-0.12, 8.35, 3.12], [-0.12, 12.77, 3.15], [4.27, 3.98, 3.04], [4.28, 8.35, 3.11], [-3.22, 10.56, 4.06], [1.16, 1.8, 4.0], [1.14, 6.16, 3.99], [1.15, 10.56, 4.07], [5.54, 1.8, 4.02], [5.54, 6.16, 3.98], [3.35, 9.64, 5.33], [7.74, 0.88, 5.3], [-1.02, 5.24, 5.26], [-1.04, 9.64, 5.33], [3.33, 0.88, 5.3], [3.33, 5.24, 5.24], [-2.3, 11.83, 6.26], [2.04, 3.07, 6.18], [2.07, 7.45, 6.19], [2.09, 11.83, 6.26], [6.53, 3.05, 6.2], [-2.3, 7.45, 6.19], [4.28, 12.75, 7.54], [-0.1, 8.37, 7.49], [-0.09, 12.76, 7.51], [4.28, 3.97, 7.38], [4.29, 8.37, 7.48], [-3.23, 10.54, 8.49], [1.12, 1.82, 8.42], [1.12, 6.18, 8.3], [1.16, 10.56, 8.45], [5.58, 1.79, 8.35], [5.55, 6.16, 8.28], [3.37, 9.56, 9.75], [7.76, 0.86, 9.85], [-1.03, 5.21, 9.64], [-0.99, 9.56, 9.77], [3.34, 0.86, 9.64], [3.31, 5.22, 9.45], [-2.28, 11.77, 10.63], [2.19, 3.11, 10.44], [2.13, 7.31, 10.48], [2.01, 11.89, 10.63], [6.33, 3.16, 10.47], [-2.34, 7.23, 10.5]], "top_of_the_easiest_route_A": [[2.47, 10.73, 22.03], [6.92, 1.78, 21.87], [-1.69, 6.35, 21.82], [-1.67, 10.73, 22.0], [2.73, 1.84, 21.8], [2.69, 6.47, 21.8], [-3.06, 12.84, 22.18], [1.31, 4.17, 22.2], [1.33, 8.51, 22.61], [1.31, 12.81, 22.71], [5.69, 4.06, 22.4], [-3.04, 8.52, 22.39], [-1.47, 6.17, 18.58], [-0.01, 8.82, 18.67], [0.01, 3.61, 18.57], [1.44, 6.21, 18.6], [2.9, 8.77, 18.66], [1.45, 1.0, 18.62], [2.92, 3.53, 18.58], [4.36, 6.16, 18.62], [-2.94, 8.82, 18.68], [-1.48, 11.44, 18.7], [4.38, 0.95, 18.68], [5.82, 3.57, 18.63], [1.46, 11.47, 18.73], [7.29, 0.95, 18.64], [-4.36, 11.51, 18.67], [5.84, 5.3, 19.82], [-1.47, 7.9, 19.74], [-1.44, 2.77, 19.66], [-0.02, 5.35, 19.8], [1.44, 7.9, 19.91], [0.0, 0.12, 19.78], [1.45, 2.79, 19.82], [2.9, 5.27, 19.65], [4.34, 7.86, 19.83], [-2.95, 10.54, 19.85], [2.88, 0.1, 19.75], [4.37, 2.69, 19.84], [-0.01, 10.6, 19.94], [1.47, 13.24, 19.92], [2.97, 10.55, 19.71], [3.41, 12.78, 21.88], [-0.92, 4.05, 21.73], [-0.78, 8.61, 21.86], [-0.72, 12.82, 21.89], [3.56, 4.15, 21.72], [3.52, 8.7, 21.86], [-3.93, 10.73, 22.68], [0.44, 1.92, 22.49], [0.45, 6.37, 22.61], [0.4, 10.7, 22.89], [4.8, 1.92, 22.72], [4.85, 6.37, 22.59], [4.25, 11.87, 1.02], [-0.13, 3.1, 0.88], [-0.16, 7.49, 0.96], [-0.2, 11.88, 1.05], [4.19, 3.13, 0.89], [4.25, 7.51, 0.94], [-3.18, 9.68, 1.78], [1.21, 0.92, 1.7], [1.21, 5.29, 1.67], [1.2, 9.66, 1.86], [5.57, 0.93, 1.78], [5.58, 5.3, 1.67], [3.4, 10.51, 3.21], [7.78, 1.76, 3.14], [-0.99, 6.11, 3.12], [-1.01, 10.5, 3.2], [3.37, 1.75, 3.12], [3.4, 6.12, 3.11], [-2.37, 12.7, 3.98], [2.02, 3.94, 3.91], [2.03, 8.31, 3.97], [2.01, 12.7, 4.0], [6.4, 3.94, 3.92], [-2.36, 8.3, 3.99], [4.21, 11.88, 5.37], [-0.19, 3.11, 5.3], [-0.16, 7.48, 5.39], [-0.19, 11.88, 5.38], [4.2, 3.12, 5.29], [4.23, 7.49, 5.34], [-3.17, 9.68, 6.2], [1.18, 0.91, 6.15], [1.17, 5.29, 6.09], [1.15, 9.7, 6.17], [5.58, 0.92, 6.14], [5.6, 5.31, 6.14], [3.42, 10.57, 7.61], [7.76, 1.74, 7.59], [-0.9, 6.16, 7.66], [-1.02, 10.5, 7.63], [3.37, 1.73, 7.5], [3.36, 6.16, 7.51], [-2.4, 12.67, 8.38], [1.97, 3.86, 8.24], [2.11, 8.53, 8.17], [2.04, 12.72, 8.4], [6.43, 3.96, 8.3], [-2.37, 8.26, 8.43], [4.19, 11.77, 10.16], [-0.18, 3.04, 10.06], [-0.36, 7.46, 10.37], [-0.2, 11.86, 9.94], [4.22, 3.07, 9.62], [3.86, 7.32, 9.94], [-3.3, 9.45, 10.55], [1.24, 0.9, 10.55], [1.22, 4.99, 10.48], [1.13, 9.61, 10.45], [5.42, 0.97, 10.47], [5.3, 5.16, 10.37], [-2.93, 10.67, 12.7], [2.91, 0.1, 12.5], [-1.49, 8.05, 12.6], [-0.02, 10.63, 12.52], [1.49, 13.16, 12.69], [-0.02, 5.42, 12.58], [1.44, 7.98, 12.48], [2.91, 10.56, 12.52], [-4.39, 13.14, 12.55], [1.41, 2.7, 12.59], [2.93, 5.33, 12.38], [4.4, 8.04, 12.52], [4.4, 2.69, 12.43], [5.9, 5.37, 12.66], [7.31, 2.67, 12.58], [-1.47, 9.76, 13.74], [-0.02, 12.36, 13.71], [-0.0, 7.13, 13.73], [1.45, 9.72, 13.71], [2.93, 12.31, 13.78], [1.46, 4.49, 13.68], [2.92, 7.1, 13.62], [4.36, 9.73, 13.76], [-2.92, 12.39, 13.77], [2.92, 1.84, 13.66], [4.38, 4.46, 13.63], [5.83, 7.14, 13.73], [5.84, 1.83, 13.72], [-1.44, 4.42, 13.7], [-0.02, 1.79, 13.74], [-2.93, 8.85, 14.96], [-1.44, 11.48, 14.96], [-1.47, 6.21, 14.93], [-0.01, 8.85, 14.92], [1.44, 11.45, 14.95], [-0.02, 3.59, 14.93], [1.48, 6.22, 14.86], [2.91, 8.82, 14.9], [4.35, 11.47, 14.98], [1.46, 0.96, 14.93], [2.94, 3.59, 14.86], [4.35, 6.21, 14.87], [4.37, 0.96, 14.94], [5.83, 3.56, 14.89], [7.31, 0.94, 14.95], [-1.47, 7.97, 16.19], [-0.01, 10.58, 16.22], [0.0, 5.35, 16.15], [1.45, 7.97, 16.18], [2.91, 10.57, 16.2], [1.47, 2.71, 16.15], [2.92, 5.34, 16.13], [4.37, 7.96, 16.17], [-2.92, 10.59, 16.22], [-1.46, 13.22, 16.2], [4.37, 2.7, 16.15], [5.83, 5.34, 16.15], [1.44, 13.21, 16.2], [7.29, 2.7, 16.16], [-4.39, 13.22, 16.2], [5.82, 7.08, 17.43], [-1.46, 9.72, 17.48], [-1.48, 4.47, 17.41], [0.0, 7.09, 17.42], [1.44, 9.72, 17.48], [0.01, 1.82, 17.4], [1.44, 4.44, 17.36], [2.91, 7.09, 17.42], [4.37, 9.71, 17.46], [-2.93, 12.33, 17.43], [2.92, 1.83, 17.42], [4.39, 4.44, 17.4], [0.01, 12.33, 17.5], [5.82, 1.82, 17.42], [2.9, 12.36, 17.47], [3.35, 9.65, 1.02], [7.76, 0.88, 0.94], [-1.04, 5.26, 0.85], [-1.06, 9.61, 0.98], [3.31, 0.84, 0.86], [3.33, 5.26, 0.81], [-2.31, 11.82, 1.87], [2.08, 3.05, 1.77], [2.09, 7.43, 1.82], [2.09, 11.83, 1.9], [6.48, 3.06, 1.79], [-2.31, 7.44, 1.82], [4.27, 12.76, 3.13], [-0.12, 3.99, 3.05], [-0.13, 8.34, 3.13], [-0.13, 12.76, 3.14], [4.26, 3.99, 3.04], [4.27, 8.36, 3.12], [-3.23, 10.54, 4.06], [1.15, 1.79, 4.0], [1.15, 6.17, 3.97], [1.14, 10.56, 4.05], [5.52, 1.8, 4.0], [5.53, 6.17, 3.99], [3.32, 9.63, 5.33], [7.72, 0.88, 5.29], [-1.05, 5.26, 5.27], [-1.04, 9.62, 5.35], [3.32, 0.88, 5.28], [3.32, 5.27, 5.26], [-2.32, 11.82, 6.24], [2.05, 3.05, 6.14], [2.06, 7.43, 6.19], [2.07, 11.84, 6.23], [6.46, 3.06, 6.18], [-2.29, 7.44, 6.25], [4.25, 12.76, 7.51], [-0.12, 4.01, 7.44], [-0.08, 8.32, 7.6], [-0.11, 12.75, 7.49], [4.26, 3.98, 7.39], [4.28, 8.39, 7.48], [-3.27, 10.56, 8.49], [1.1, 1.78, 8.41], [1.14, 10.61, 8.4], [5.56, 1.78, 8.34], [5.48, 6.15, 8.35], [3.28, 9.59, 9.79], [7.71, 0.85, 9.85], [-1.01, 5.22, 9.74], [-1.12, 9.62, 9.8], [3.31, 0.83, 9.61], [3.25, 5.14, 9.48], [-2.34, 11.78, 10.63], [2.2, 2.98, 10.45], [1.5, 6.94, 9.45], [1.95, 11.88, 10.61], [6.31, 3.11, 10.48], [-2.57, 7.25, 10.52]]}, "notes_on_the_results": {"doubts": ["For the Co vacancy, at the interface: in r²SCAN, the cell without the defect is magnetic, which may be an artefact.", "For the Co vacancy, at the interface: the final single point at its lowest form is magnetic, which lowers it by 0.21 eV in r²SCAN, and it wasn't relaxed in that state.", "For the Co vacancy, at the interface: the final single point at its highest point along [100] is magnetic, which lowers it by 0.25 eV in r²SCAN, and it wasn't relaxed in that state.", "For the Co vacancy, at the interface: the final single point at its highest point along [010] is magnetic, which lowers it by 0.25 eV in r²SCAN, and it wasn't relaxed in that state.", "For the Co vacancy, in the perfect crystal: the final single point at its highest point in any direction may be in another electronic state than the one that was relaxed, or differ by its mesh. Its largest force is 0.56 eV/Å.", "r²SCAN gives CoSi moments here that are probably that functional's error, and which have moved its values at such interfaces by up to about 30%. So the other methods are the better guide."]}, "run_times": ["search for forms and paths on the learned potential PET-OMAT (248 atoms): 8,322 s on 16 vCPUs (AMD EPYC).", "r²SCAN relaxations of forms, paths and saddles in the DFT code, 32 runs (248 atoms): 355 to 2,830 s each on 16 vCPUs (AMD EPYC, Intel Xeon).", "search for forms and paths on the learned potential PET-OMAT, 8 runs (127 to 248 atoms): 3 to 1,088 s each on 8 vCPUs (AMD EPYC).", "r²SCAN single point, with a search for lower electronic states, in the DFT code, 20 runs (127 to 249 atoms): 32 to 834 s each on one H200.", "PBEsol stresses of the perfect crystal, for its lattice, in the DFT code (8 atoms): 11 s on 16 vCPUs (AMD EPYC).", "PBEsol single point, with a search for lower electronic states, in the DFT code, 6 runs (128 to 249 atoms): 23 to 56 s each on one H200.", "RPBE stresses of the perfect crystal, for its lattice, in the DFT code (8 atoms): 11 s on 16 vCPUs (AMD EPYC).", "RPBE single point, with a search for lower electronic states, in the DFT code, 7 runs (127 to 249 atoms): 22 to 71 s each on one H200.", "r²SCAN relaxations of forms, paths and saddles in the DFT code, 6 runs (127 atoms): 234 to 643 s each on 8 vCPUs (AMD EPYC).", "r²SCAN single point, with a search for lower electronic states, in the DFT code, 5 runs (127 atoms): 47 to 69 s each on one H100.", "PBEsol single point, with a search for lower electronic states, in the DFT code, 2 runs (127 atoms): 22 s each on one H100.", "RPBE single point, with a search for lower electronic states, in the DFT code (127 atoms): 29 s on one H100."]}